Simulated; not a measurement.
{"property": "how strain changes a point defect's energies", "host": "monoclinic HfO2", "formula": "HfO2", "defect": "C on a site of O paired with In on a site of Hf", "symbol": "C_O–In_Hf", "method": "Plane-wave PAW DFT, in a supercell of 144 sites with one k-point away from Γ, Gaussian smearing of 0.01 eV and no symmetry, at 0 K and without vibrations, dispersion or spin–orbit coupling. Each charge starts from its own lowest site, structure and spin, which a search of many sites, rebonded shapes and random moves had found in r²SCAN and HSE06, without strain and with an older build. HSE06 relaxed the atoms to 0.005 eV/Å without strain, and to 0.01 at each strain of the series. DD-r²SCAN and r²SCAN each moved the atoms again, without strain. Each method has its own lattice and elastic constants, and its cutoff's middle is 510 eV in HSE06, 570 eV in DD-r²SCAN and 570 eV in r²SCAN. DD-r²SCAN is a dielectric-dependent global hybrid on r²SCAN, whose 22.0% of exact exchange is the inverse of r²SCAN's optical permittivity. Each relaxed cell was searched for lower electronic states, with an open shell's net spin held. A strained one starts from the unstrained structure and magnetic order, so another form may come lower under strain. Dipoles come from the stress less the perfect supercell's, averaged over the defect's own symmetry. Charged formation energies have Kumagai and Oba's correction, with r²SCAN's static permittivity and its slope in the strain. Their dipoles take the band edge's own slope, in place of the program's estimated offset.", "known_error": "Against measurements, and as a share of their mean size, HSE06 missed the volumes of 12 dopants in Si, Ge, GaAs and diamond by 20% on average, the pressure shifts of 16 levels in Si, Ge, GaAs and InP by 19%, and the traceless dipoles of 6 defects in Si and diamond by 26%, with every clear sign right. Most of those levels' shifts are largely the band's own. No other host was checked, and so no oxide or nitride.", "definitions": "Strain and stress are positive in tension. The conventional cell's a lies along x and its b in the plane of x and y, and tensors are listed as xx, yy, zz, yz, xz and xy. The elastic dipole is minus the formation energy's slope in the strain, with the atoms' chemical potentials fixed. The relaxation volume is that energy's slope in the pressure, where 1 Å³ is 6.24 meV/GPa. It's the crystal's change of volume at a fixed number of sites. An atom's listed neighbours are only its nearest, and may leave out bonds that are over about a tenth longer. A charged defect's values depend on where its electrons go, and have the Fermi level tied to the valence band's top unless they name the conduction band. Where a strain splits either edge, dipoles and slopes take its mean, while the series takes the highest valence state and the lowest conduction one. Under biaxial strain the crystal is a film on the named plane with a free face, and under uniaxial stress a bar along the named direction with free sides, both by linear elasticity. The values hold only for the printed form and its copies under the host's symmetry. Any form on an unlike site or along an unlike bond wasn't strained, though it can lie close in energy and have slopes of the other sign.", "notes": ["At the charge -3: In the search this pair lay above its separated parts at every Fermi level, so it isn't bound, and would last only while they can't move.", "By the search it can also take the charge +2, +3 and +5, at which it wasn't strained.", "All the methods share a supercell and k-point that needn't have the host's symmetry. Where an unpaired electron has nearly equal orbitals to choose from, that can pick one or turn the dipole."], "host_crystal": {"space_group": "P2_1/c", "a_b_c_Å": {"HSE06": [5.127, 5.174, 5.302], "DD-r²SCAN": [5.102, 5.164, 5.274], "r²SCAN": [5.113, 5.182, 5.295]}, "β_in_HSE06_degrees": 99.6, "volume_per_atom_Å3": {"HSE06": 11.56, "DD-r²SCAN": 11.42, "r²SCAN": 11.53}, "bulk_modulus_GPa": {"HSE06": 209, "DD-r²SCAN": 202, "r²SCAN": 195}, "elastic_constants_in_HSE06_GPa": {"C11": 358, "C12": 180, "C13": 107, "C15": 45, "C22": 421, "C23": 174, "C25": -9, "C33": 305, "C35": 2, "C44": 97, "C46": -11, "C55": 101, "C66": 141}, "band_gap_eV": {"HSE06": 5.72, "DD-r²SCAN": 6.59, "r²SCAN": 4.59}, "gap_under_pressure_meV_per_GPa": {"HSE06": 0.4, "DD-r²SCAN": 7.8, "r²SCAN": 5.4}, "dipole_to_add_per_unit_charge_for_the_conduction_band_in_HSE06_eV": [0.9, 1.7, -2.1, 0.0, -2.7, 0.0]}, "states": [{"charge": 0, "net_spin_μB": 1, "structure_in_HSE06": {"point_group_within_0.04_Å": "1", "in_words": "One In has 3 O at 2.04 to 2.21 Å, 1 C at 2.09 Å and 2 O at 2.37 to 2.42 Å, and lies 0.27 Å from a site of Hf, which in the perfect crystal has 7 neighbours at a mean 2.15 Å. One C lies between the sites, with 1 O at 1.45 Å, 1 In at 2.09 Å and 1 Hf at 2.24 Å. A site of O, which in the perfect crystal has 3 neighbours at a mean 2.08 Å, is empty, with 2 Hf at 2.12 to 2.25 Å and 1 In at 2.19 Å from its middle. The host's other largest moves are O by 0.55 Å. The largest moments, in μB, are 0.60 on C.", "nearest_atoms_Å": ["In -0.80 -1.14 0.03", "C 0.39 0.53 0.48", "O 0.33 0.13 1.87", "O -1.51 -2.49 -1.34", "Hf 2.19 1.69 -0.15", "O 1.00 -2.17 0.61", "O -1.89 -2.50 1.38", "Hf -0.40 1.29 -2.51", "O -1.92 0.19 -1.58", "O -2.37 0.22 1.25"]}, "Bader_charges_and_volumes_in_HSE06": "In +1.79 e and 12.5 Å³; C -0.44 e and 13.0 Å³; the perfect host's Hf +2.77 e and 9.8 Å³; the perfect host's O -1.39 e and 12.5 Å³", "elastic_dipole_eV": {"HSE06": [14.1, 6.0, 8.6, 2.7, 6.4, -0.3], "DD-r²SCAN": [14.8, 6.1, 9.6, 2.8, 6.2, -0.1], "r²SCAN": [14.4, 6.8, 9.3, 2.6, 6.4, -0.8]}, "relaxation_volume_Å3": {"HSE06": 7.2, "DD-r²SCAN": 8.0, "r²SCAN": 8.1}, "slopes_of_the_formation_energy": {"meV_per_%_of_biaxial_strain": {"(0 0 1)": {"HSE06": -100, "DD-r²SCAN": -100, "r²SCAN": -103}}, "meV_per_%_of_strain_under_uniaxial_stress": {"[1 0 0]": {"HSE06": -76, "DD-r²SCAN": -85, "r²SCAN": -77}}}}, {"charge": -3, "net_spin_μB": 0, "structure_in_HSE06": {"point_group_within_0.1_Å": "1", "in_words": "One In has 1 C at 2.08 Å and 5 O at 2.13 to 2.41 Å, and lies on a site of Hf, which in the perfect crystal has 7 neighbours at a mean 2.15 Å. One C has 1 In at 2.08 Å and 3 Hf at 2.11 to 2.15 Å, and lies on a site of O, which in the perfect crystal has 4 neighbours at a mean 2.20 Å. The host's other largest moves are O by 0.34 Å.", "nearest_atoms_Å": ["In 0.35 0.66 0.72", "C -0.37 -0.66 -0.72", "Hf 0.67 -2.14 -1.82", "Hf -1.89 -1.75 0.28", "O 2.19 -0.36 1.08", "O 1.46 2.34 -0.01", "Hf -1.45 0.34 -2.28", "O 1.07 1.42 2.67", "O -1.33 1.91 1.75", "O -0.92 -0.87 2.08", "O -0.98 2.05 -1.08"]}, "Bader_charges_and_volumes_in_HSE06": "In +1.82 e and 11.9 Å³; C -1.87 e and 14.8 Å³", "elastic_dipole_eV": {"HSE06": [27.7, 12.6, 13.4, -0.6, 0.7, -1.8], "DD-r²SCAN": [30.0, 12.5, 17.6, -0.6, 0.1, -1.9], "r²SCAN": [28.6, 12.4, 16.1, -0.5, 0.4, -1.8]}, "relaxation_volume_Å3": {"HSE06": 14.5, "DD-r²SCAN": 17.9, "r²SCAN": 17.2}, "relaxation_volume_with_the_Fermi_level_at_the_conduction_band_Å3": {"HSE06": 14.4, "DD-r²SCAN": 14.1, "r²SCAN": 14.6}, "slopes_of_the_formation_energy": {"meV_per_%_of_biaxial_strain": {"(0 0 1)": {"HSE06": -278, "DD-r²SCAN": -257, "r²SCAN": -255}}, "meV_per_%_of_strain_under_uniaxial_stress": {"[1 0 0]": {"HSE06": -208, "DD-r²SCAN": -237, "r²SCAN": -221}}}}], "levels": [{"transition": "(0/-3)", "notes": ["These charges' lowest forms are different centres, on unlike sites, along unlike axes or with their parts exchanged. So this level and its shifts hold only if the defect can move from one to the other."], "above_the_valence_band_eV": {"HSE06": 3.28, "DD-r²SCAN": 3.77, "r²SCAN": 2.49}, "growth_of_its_distance_from_the_valence_band_meV_per_GPa": {"HSE06": 15, "DD-r²SCAN": 21, "r²SCAN": 19}, "growth_of_its_distance_from_the_conduction_band_meV_per_GPa": {"HSE06": -15, "DD-r²SCAN": -13, "r²SCAN": -14}}], "agreement_of_the_methods": "Each of the defect's volumes and slopes has 3 methods. Of the 9 that aren't close to zero, they agree on every sign, and their range is a median 11% of the largest size. They agree on the order of the charges' volumes.", "series_in_HSE06": {"hydrostatic_pressure": {"volume_change_%": [-1.5, 0.0, 1.5], "pressure_GPa": [3.05, 0.0, -3.16], "band_gap_eV": [5.732, 5.718, 5.723], "charge_0": {"change_in_formation_energy_meV": [150, 0, -131], "mean_distance_from_In_to_its_3_nearest_O_Å": [2.127, 2.136, 2.147], "mean_distance_from_C_to_its_1_nearest_O_Å": [1.446, 1.447, 1.447]}, "charge_-3": {"change_in_formation_energy_meV": [317, 0, -263], "mean_distance_from_In_to_its_1_nearest_C_Å": [2.073, 2.082, 2.09], "mean_distance_from_C_to_its_1_nearest_In_Å": [2.073, 2.082, 2.09]}, "(0/-3)_between_different_centres_above_the_valence_band_eV": [3.337, 3.282, 3.238]}, "biaxial_strain_on_(0 0 1)": {"strain_%": [-2.0, -1.0, 0.0, 1.0, 2.0], "stress_GPa": [-8.91, -4.41, 0.0, 4.24, 8.28], "volume_change_per_unit_strain": 1.08, "band_gap_eV": [5.882, 5.782, 5.718, 5.67, 5.63], "rise_of_the_valence_top_beyond_its_mean_slope_meV": [-37, -8, 0, -7, -28], "charge_0": {"change_in_formation_energy_meV": [175, 94, 0, -106, -221], "mean_distance_from_In_to_its_3_nearest_O_Å": [2.114, 2.125, 2.136, 2.148, 2.16], "mean_distance_from_C_to_its_1_nearest_O_Å": [1.442, 1.445, 1.447, 1.449, 1.451]}, "charge_-3": {"change_in_formation_energy_meV": [605, 288, 0, -270, -525], "mean_distance_from_In_to_its_1_nearest_C_Å": [2.073, 2.077, 2.082, 2.087, 2.091], "mean_distance_from_C_to_its_1_nearest_In_Å": [2.073, 2.077, 2.082, 2.087, 2.091]}, "(0/-3)_between_different_centres_above_the_valence_band_eV": [3.425, 3.347, 3.282, 3.227, 3.181]}, "uniaxial_stress_along_[1 0 0]": {"strain_%": [-1.0, 0.0, 1.0], "stress_GPa": [-2.48, 0.0, 2.59], "volume_change_per_unit_strain": 0.49, "band_gap_eV": [5.737, 5.718, 5.7], "charge_0": {"change_in_formation_energy_meV": [74, 0, -78], "mean_distance_from_In_to_its_3_nearest_O_Å": [2.135, 2.136, 2.138], "mean_distance_from_C_to_its_1_nearest_O_Å": [1.443, 1.447, 1.45]}, "charge_-3": {"change_in_formation_energy_meV": [213, 0, -208], "mean_distance_from_In_to_its_1_nearest_C_Å": [2.081, 2.082, 2.082], "mean_distance_from_C_to_its_1_nearest_In_Å": [2.081, 2.082, 2.082]}, "(0/-3)_between_different_centres_above_the_valence_band_eV": [3.328, 3.282, 3.238]}}, "run_times": ["HSE06 relaxation and search for lower states of the perfect supercell, in the DFT code (144 atoms): 42 s on one H200.", "HSE06 relaxation and search for lower states, in the DFT code, 2 runs (144 atoms): 40 to 46 s each on one H100.", "HSE06 relaxations and searches for lower states under strain of the perfect supercell, in the DFT code, 2 runs (144 atoms): 76 to 92 s each on one H200.", "HSE06 relaxations and searches for lower states under strain of the perfect supercell, in the DFT code (144 atoms): 138 s on one H100.", "HSE06 relaxations and searches for lower states under strain, in the DFT code, 2 runs (144 atoms): 271 to 288 s each on one H100.", "DD-r²SCAN relaxation and search for lower states of the perfect supercell, in the DFT code (144 atoms): 56 s on one H200.", "DD-r²SCAN relaxation and search for lower states, in the DFT code, 2 runs (144 atoms): 56 to 59 s each on one H100.", "r²SCAN relaxation and search for lower states of the perfect supercell, in the DFT code (144 atoms): 178 s on 16 vCPUs (AMD EPYC).", "r²SCAN relaxation and search for lower states, in the DFT code, 2 runs (144 atoms): 267 to 370 s each on 16 vCPUs (AMD EPYC 9755)."]}